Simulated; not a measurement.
{"formula": "Bi7ScTi6O24", "space_group": "P1", "property": "orbital make-up of the electronic states", "method": {"name": "r²SCAN, with Löwdin's projections of the states", "program": "our DFT code", "known_error": "In our tests on 61 crystals, our DFT code and VASP agreed within 0.05 eV on a centre and 1 point on a share nine times in ten, but another choice of orbitals often changes a share by 10 to 60% of itself, and typically moves a centre by 0.1 eV, or by 0.3 for an early metal's d and 0.7 for a metal's p."}, "notes": ["Our DFT code projects the states on free atoms' orbitals, made orthogonal by Löwdin's method, and our own script averages over energy, so counts and shares are approximate.", "A shell's centre is the mean energy of the middle 80% of its filled states, over all its element's atoms, and its marks are the means around their 10% and 90% points. Its count includes its share of the bonds, so a formally empty shell has one too.", "What a shell has below the lowest energy that is counted, as in the 2s bands of N, O and F, is left out, so its count can be short.", "Energies are from the valence-band top, and states are counted down to −12 eV, or −17 for Bi 6s. A shell may have gaps between its marks, so its centre is a mean and needn't be a level. Weight in a distant band can pull a mark far out, and the centre too.", "The shares of the highest filled and the lowest empty state are means over any states that are degenerate with them. Those within 0.3 eV can differ, since a flatter band nearby can outweigh that state.", "The rest of the states lies in shells that aren't named, such as most elements' outer s, or in no orbital, as between the atoms. Most metals' empty p shells aren't projected on, so their neighbours' counts and shares take in part of that weight.", "The d shell of Sc is wide enough to take in part of the neighbours' states, so its weight in the filled states can be too high.", "These states are calculated without spin–orbit coupling, which would split Bi 6p."], "structure": {"cell": {"a": 5.334, "b": 5.403, "c": 16.968, "alpha": 80.85, "beta": 89.9, "gamma": 89.29}, "sites": [["Bi", "1a", 0, 0, 0], ["Bi", "1a", 0.0039, 0.1634, 0.7325], ["Bi", "1a", 0.0018, 0.8973, 0.2795], ["Bi", "1a", 0.0364, 0.3031, 0.4338], ["Bi", "1a", 0.5085, 0.8018, 0.4335], ["Bi", "1a", 0.5336, 0.6668, 0.734], ["Bi", "1a", 0.5436, 0.3976, 0.2788], ["Sc", "1a", 0.5339, 0.5139, -0.0001], ["Ti", "1a", 0.0268, 0.6843, 0.6059], ["Ti", "1a", 0.0326, 0.5289, 0.88], ["Ti", "1a", 0.0332, 0.4036, 0.1186], ["Ti", "1a", 0.5028, 0.0312, 0.881], ["Ti", "1a", 0.5068, 0.9033, 0.1177], ["Ti", "1a", 0.513, 0.1854, 0.6055], ["O", "1a", 0.0519, 0.7361, 0.5033], ["O", "1a", 0.1441, 0.4228, 0.9917], ["O", "1a", 0.1951, 0.0685, 0.1219], ["O", "1a", 0.1961, 0.2005, 0.8628], ["O", "1a", 0.2625, 0.9171, 0.6417], ["O", "1a", 0.2641, 0.0792, 0.361], ["O", "1a", 0.2765, 0.4159, 0.6436], ["O", "1a", 0.2777, 0.5795, 0.362], ["O", "1a", 0.3115, 0.7134, 0.8593], ["O", "1a", 0.3264, 0.5746, 0.1208], ["O", "1a", 0.4269, 0.895, 0.9923], ["O", "1a", 0.4851, 0.2374, 0.5029], ["O", "1a", 0.5912, 0.8426, 0.222], ["O", "1a", 0.5931, 0.0519, 0.7685], ["O", "1a", 0.6963, 0.2831, 0.9119], ["O", "1a", 0.7058, 0.1949, 0.0782], ["O", "1a", 0.7503, 0.892, 0.6322], ["O", "1a", 0.7642, 0.0773, 0.3612], ["O", "1a", 0.7765, 0.5779, 0.3605], ["O", "1a", 0.7882, 0.3917, 0.6301], ["O", "1a", 0.7912, 0.7577, 0.907], ["O", "1a", 0.7968, 0.6724, 0.0816], ["O", "1a", 0.941, 0.5456, 0.767], ["O", "1a", 0.9497, 0.34, 0.2235]], "relaxed_in": "r²SCAN", "starting_structure": "a guess, made by putting other elements into another crystal's structure, and relaxing or resizing it with learned potentials"}, "values": {"filled_shells": {"Bi 6s": {"electrons_per_atom": 1.8, "centre_eV": -8.2, "lower_mark_eV": -10.1, "upper_mark_eV": -1.0}, "Bi 6p": {"electrons_per_atom": 1.3, "centre_eV": -3.89, "lower_mark_eV": -5.2, "upper_mark_eV": -1.6}, "Sc 3d": {"electrons_per_atom": 1.1, "centre_eV": -2.98, "lower_mark_eV": -4.8, "upper_mark_eV": -1.3}, "Ti 3d": {"electrons_per_atom": 2.0, "centre_eV": -3.42, "lower_mark_eV": -4.9, "upper_mark_eV": -1.6}, "O 2p": {"electrons_per_atom": 4.9, "centre_eV": -2.74, "lower_mark_eV": -4.9, "upper_mark_eV": -1.0}}, "shares_within_0.3_eV_of_the_valence_band_top_percent": {"O 2p": 74, "Bi 6s": 16, "Ti 3d": 5, "Sc 3d": 1, "Bi 6p": 1, "the rest": 2}, "shares_within_0.3_eV_of_the_conduction_band_bottom_percent": {"Ti 3d": 94, "O 2p": 4, "Bi 6p": 1, "the rest": 1}, "shares_of_the_highest_filled_state_percent": {"O 2p": 73, "Bi 6s": 18, "Ti 3d": 5, "Sc 3d": 1, "Bi 6p": 1, "the rest": 2}, "shares_of_the_lowest_empty_state_percent": {"Ti 3d": 98, "O 2p": 1}}, "ground_state": {"method": "r²SCAN", "program": "our DFT code", "energy_above_hull_meV_per_atom": 7, "magnetic_order": "none"}, "notes_on_the_results": {"notes": ["The remaining notes are on the crystal's structure and ground state.", "Without spin–orbit coupling, a wide gap in r²SCAN of an oxide of Bi is typically within about 10% of the measured edge of absorption."]}, "run_times": {"this_property": ["Our DFT code, r²SCAN single point with density of states (38 atoms, 75 k-points, 484-point k-mesh for the density of states): 6.8 min on 16 vCPUs (AMD EPYC)."]}}